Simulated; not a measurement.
{"formula": "Ge3(BF4)F5", "space_group": "P2_1/c", "property": "orbital make-up of the electronic states", "method": {"name": "r²SCAN+rVV10, with Löwdin's projections of the states", "program": "our DFT code", "known_error": "In our tests on 61 crystals, our DFT code and VASP agreed within 0.05 eV on a centre and 1 point on a share nine times in ten, but another choice of orbitals often changes a share by 10 to 60% of itself, and typically moves a centre by 0.1 eV, or by 0.3 for an early metal's d and 0.7 for a metal's p."}, "notes": ["Our DFT code projects the states on free atoms' orbitals, made orthogonal by Löwdin's method, and our own script averages over energy, so counts and shares are approximate.", "A shell's centre is the mean energy of the middle 80% of its filled states, over all its element's atoms, and its marks are the means around their 10% and 90% points. Its count includes its share of the bonds, so a formally empty shell has one too.", "What a shell has below the lowest energy that is counted, as in the 2s bands of N, O and F, is left out, so its count can be short.", "Energies are from the valence-band top, and states are counted down to −12 eV, or −17 for Ge 4s. A shell may have gaps between its marks, so its centre is a mean and needn't be a level. Weight in a distant band can pull a mark far out, and the centre too.", "The shares of the highest filled and the lowest empty state are means over any states that are degenerate with them. Those within 0.3 eV can differ, since a flatter band nearby can outweigh that state.", "The rest of the states lies in shells that aren't named, such as most elements' outer s, or in no orbital, as between the atoms.", "The remaining notes are on the crystal's structure and ground state.", "The gap of a halide in r²SCAN+rVV10 is typically 25 to 35% too narrow, by our tests."], "structure": {"cell": {"a": 9.659, "b": 7.467, "c": 10.111, "beta": 97.38}, "sites": [["Ge", "4e", 0.0756, 0.181, 0.1951], ["Ge", "4e", 0.1932, 0.6627, 0.0518], ["Ge", "4e", 0.3224, 0.0915, 0.9437], ["B", "4e", 0.4195, 0.5657, 0.8079], ["F", "4e", 0.0239, 0.6297, 0.9041], ["F", "4e", 0.0666, 0.753, 0.1611], ["F", "4e", 0.1836, 0.1265, 0.7824], ["F", "4e", 0.1815, 0.6029, 0.4644], ["F", "4e", 0.2119, 0.2689, 0.5396], ["F", "4e", 0.3427, 0.0794, 0.3509], ["F", "4e", 0.3568, 0.6113, 0.6767], ["F", "4e", 0.4092, 0.7118, 0.892], ["F", "4e", 0.4433, 0.0183, 0.6962]], "relaxed_in": "r²SCAN+rVV10", "starting_structure": "a guess, made by putting other elements into another crystal's structure, and relaxing or resizing it with learned potentials"}, "values": {"filled_shells": {"Ge 4s": {"electrons_per_atom": 1.7, "centre_eV": -3.48, "lower_mark_eV": -8.4, "upper_mark_eV": -0.2}, "Ge 4p": {"electrons_per_atom": 0.9, "centre_eV": -3.42, "lower_mark_eV": -6.3, "upper_mark_eV": -0.2}, "B 2p": {"electrons_per_atom": 0.8, "centre_eV": -5.8, "lower_mark_eV": -6.2, "upper_mark_eV": -4.3}, "F 2p": {"electrons_per_atom": 5.5, "centre_eV": -3.86, "lower_mark_eV": -6.7, "upper_mark_eV": -1.9}}, "shares_within_0.3_eV_of_the_valence_band_top_percent": {"Ge 4s": 46, "F 2p": 35, "Ge 4p": 18, "the rest": 1}, "shares_within_0.3_eV_of_the_conduction_band_bottom_percent": {"Ge 4p": 79, "F 2p": 7, "Ge 4s": 1, "the rest": 12}, "shares_of_the_highest_filled_state_percent": {"Ge 4s": 47, "F 2p": 33, "Ge 4p": 19, "the rest": 1}, "shares_of_the_lowest_empty_state_percent": {"Ge 4p": 79, "F 2p": 9, "Ge 4s": 1, "the rest": 11}}, "ground_state": {"method": "r²SCAN+rVV10", "program": "our DFT code", "energy_above_hull_meV_per_atom": 7, "magnetic_order": "none"}, "run_times": {"this_property": ["Our DFT code, r²SCAN+rVV10 single point with density of states (52 atoms, 36 k-points, 288-point k-mesh for the density of states): 4.0 min on 16 vCPUs (AMD EPYC)."]}}